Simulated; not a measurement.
{"series": "Core-level shifts of the host's atoms around a guest on a site of O next to Cl on a site of O in monoclinic ZrO₂", "what_changes": "the guest and the charge, and with them at times the shape or the kind of site", "about": "These values are gathered from the members' own records, and the series may have further members that aren't given here. A pair of members is compared in the methods that have both. The methods disagree on it if two put it in opposite orders, each by more than any stated margin, and it's otherwise too close to tell if one is within that margin. Signs are counted likewise. A percentage is null where the mean size is within the margin. Agreement between methods doesn't show that they're right.", "quantities": [{"quantity": "the Zr 3d shift of the defect's own Zr, or else of the one whose bonds it changes most, or if our count of bonds finds none, of the one within 5.5 Å that has the largest initial-state shift, against its own site in the perfect crystal (or, if it's on none, the mean of the sites), in eV", "methods_and_checks": ["Each is a ΔSCF shift in VASP, with a whole core hole, on r²SCAN's structure in a cell of 144 sites, and is positive for a higher binding energy. A small v is a vacancy. This method missed its lab check: r²SCAN's shifts of hosts' atoms were a mean 56% off those measured for the same bonds at surfaces, at interfaces and in films, mostly too large at charged defects and too small at neutral ones, and its shifts of guests were 89% off. That of Si–H in silicon had the wrong sign, and no metal's line was checked."], "members": [{"member": "C_O–Cl_O(+3)", "note": "The Zr is on or near a site of its own, 2.2 Å from the nearest part of the defect, and has 5 O at 2.04 to 2.21 Å, 1 Cl at 2.45 Å and 1 C at 2.52 Å. The empty site of O is of kind 2 of 2, which has 3 Zr at 2.05 to 2.16 Å in the perfect crystal. The site of O that holds Cl is of kind 2 of 2, which has 3 Zr at 2.05 to 2.16 Å in the perfect crystal.", "r²SCAN": 0.16, "HSE06": 0.18, "PBEsol": 0.15}, {"member": "C_O–Cl_O(-1)", "note": "The Zr is on or near a site of its own, 2.2 Å from the nearest part of the defect, and has 5 O at 2.12 to 2.22 Å, 1 C at 2.19 Å and 1 Cl at 2.43 Å. The site of O that holds C is of kind 1 of 2, which has 4 Zr at 2.15 to 2.27 Å in the perfect crystal. The site of O that holds Cl is of kind 2 of 2, which has 3 Zr at 2.05 to 2.16 Å in the perfect crystal.", "r²SCAN": -1.21, "HSE06": -1.29, "PBEsol": -1.12}], "agreement": {"margin": 0.1, "all methods": {"on_each_member's_sign": {"agree": 2, "disagree": 0}, "on_each_pair's_order": {"agree": 1, "disagree": 0}}, "HSE06 against r²SCAN": {"on_each_member's_sign": {"agree": 2, "disagree": 0}, "on_each_pair's_order": {"agree": 1, "disagree": 0}, "mean_difference": -0.03, "mean_absolute_difference_as_percent_of_the_mean_size": 7.3, "mean_absolute_difference_in_changes_between_members_as_percent_of_their_mean_size": 7.3}, "PBEsol against r²SCAN": {"on_each_member's_sign": {"agree": 2, "disagree": 0}, "on_each_pair's_order": {"agree": 1, "disagree": 0}, "mean_difference": 0.04, "mean_absolute_difference_as_percent_of_the_mean_size": 7.3, "mean_absolute_difference_in_changes_between_members_as_percent_of_their_mean_size": 7.3}}}]}